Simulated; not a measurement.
{"film": "amorphous In–Ga–Zn oxide (In:Ga:Zn = 2:1:1)", "defect": "a doubly ionised oxygen vacancy", "series": "Oxygen vacancies in whole cells of amorphous In–Ga–Zn oxides, from film to film", "method": "Plane-wave PAW DFT in our DFT code, at the one k-point (¼, ¼, ¼) and at the film's own fixed lattice. r²SCAN found the structures, with the middle of a smooth cutoff at 330 eV in the searches and then at 540 eV. HSE06, DD-PBE0 and HISS are single points at those structures, at 510 eV. DD-PBE0 has 1/ε∞ = 0.267 of exact exchange, by the film's calculated ε∞, and HISS is a double range-separated hybrid. An even number of electrons was relaxed without spin, and then tested for a lower magnetic state in r²SCAN, but not in the hybrids. \"HSE06, relaxed\" has each structure converged again in HSE06. The search alone was at the k-point (½, ½, ½). A site is named by the metals about its O in the perfect film. A vacancy's site is the O's place that is left over when all O are matched to those by the least movement. The vacancy was relaxed at every O, and again with each near O halfway into it. Further starts came from a learned potential, which relaxed nine hard shakes at every O, and annealed the 16 lowest sites for 16 ps at up to 900 K. The neutral vacancy was relaxed at every O and about the lowest ionised forms, with metals drawn together, but had no anneal of its own, which may raise the level. A neutral form counts only if it keeps its electrons, though one that gives them to the conduction band may lie lower. A minimum or a hop wasn't kept if its atoms that move over 0.5 Å (16 or more, for a neutral form) form a chain across the cell, and so join their own images. A glass can relax for good when it's disturbed. So at low or limiting minima the defect was undone and the film relaxed, and any gain of over 0.05 eV was added back there, and at each minimum that is nearer to that film than to the first. That test can miss a gain, so a low site may still owe some of its depth to one. It can also find a gain that a form hadn't taken, which puts that form too high. A vacancy's O was put back in its own place and in other holes, 24 of them for the lowest sites. Hops between those minima were then tried in rounds, the likeliest to carry the flow first, by nudged elastic bands, and each saddle was converged and relaxed down both sides. It gets the lesser of their gains, and lies no lower than either. A converged elastic band also joins its own ends, at its top, and a low one that failed to was run longer, with twice the images. A band can step over a narrow saddle or a gain, or pass through a minimum or a hop that spans the cell, and so may join its ends too low. A minimum's chain across the cell was counted from the first film. But once the search had ended, up to two refused minima of charge +2 were tested further, if they lay over 0.05 eV under the lowest and had no chain as counted from a film that had relaxed for good. Each was kept if it stayed that low after more tests for a gain, and also after allowing for its change against plain vacancies in a cell four times as large. A gain that those tests found was also added back at any kept minimum that is nearer to its film than to every earlier one. The long-range barrier is the top of the lowest way that was found from a site to its own periodic image, over the cell's lowest site, without the zero-point energy. The diffusivity D is that of one defect in equilibrium on the whole periodic network, as the mean of three axes. The search aims at the lowest way in any direction, so D is often that of one channel, which repeats from cell to cell. Rates are from harmonic transition-state theory with quantum modes and no thermal expansion, times Skodje and Truhlar's tunnelling factor for a parabolic barrier. A prefactor is one saddle's rate divided by exp(−barrier/kT), so it includes the zero-point energy, which the barrier leaves out. Every method's rate has r²SCAN's prefactor, in which any other mode within 15 cm⁻¹ of zero counts as 15. The modes are the whole cell's, at the search's settings. A site's share of the time includes its vibrations' free energy, and a rate from the lowest site counts only for that site's share. Only the sites and saddles that matter most were converged at 540 eV, and have their own hybrids and modes. The rest keep the search's energies, moved as those moved on average, though a hybrid can reorder them by a few tenths of an eV. A linear fit of ours, of the hybrids' energies to interatomic distances, then picked any further minima of charge +2 that a hybrid might put under the lowest, and up to three of those were converged too. One was passed over if it lay in another relaxed film, or if its own or a neighbour's undoing showed a gain in r²SCAN, or by that fit one of over half its depth in a hybrid. No value is the fit's. It also picked saddles to converge, where their assumed heights made a hybrid's way across seem too low or too high. A step's free energy is never taken as lower than that of either end. Where unconverged minima more than halved D in that way, the weightiest were converged too. A missed hop would make D too low, and a missed deeper site too high. A real film also has rarer and deeper sites than one cell, and other defects that trap, so fewer defects should move more slowly there. A formation energy has the Fermi level at the same method's conduction edge, with the atoms at rest, counts O from ½O₂ and H from ½H₂, and has Kumagai and Oba's correction for a charge's images, as the mean over the cell's converged structures at that charge. The level is the Fermi level at which the lowest forms that were found at the two charges tie, wherever they lie in the cell. It's counted from that edge, so one in the gap is negative. D is the vacancy's, as the net flow of O that it carries, and not a tracer's. D at the edge is for the Fermi level at the conduction edge, if the ionised vacancy freely becomes the cell's lowest neutral one, which is assumed not to move. That one's hops would raise it, and a lower neutral form would lower it. It leaves out the charge +1, and the change in vibrations between those two. In, Ga and Zn count as bonded to O within 2.65, 2.35 and 2.5 Å, and to H within 2.45, 2.2 and 2.25. A bond to O is broken or made if it passes that by 0.15 Å on both sides.", "film's_making": "The film is modelled by 8 cubic, periodic and stoichiometric cells of 171 atoms, with no surface and no hydrogen of their own. A learned potential cooled each from a melt, at 10 K/ps from 1,900 to 700 K, at no pressure. r²SCAN relaxed the cells to zero pressure, though a cube keeps a shear stress of about 1 GPa, and aged them: it put a vacancy (neutral, and +2) or a proton at each O, or a hydride beside each metal atom, relaxed, undid that and relaxed again, and kept any form that was over 0.04 eV lower with no O–O or metal–metal bond. A wider search can still find lower ones. A sputtered or ALD film isn't made so, and its structure may differ.", "known_errors": "An ionised vacancy's change fills much of so small a cell, so one cell's figures are rough. In six cells of different compositions, r²SCAN's search went on with more starts at every O, about 65% more hops and a longer anneal at 1,000 K. That found a lower way across in three, by 0.10 to 0.32 eV, and moved the barrier by 0.13 eV (root mean square; 9%) and D at 300 °C by 0.9 of a decade. In 12 cells the lowest site and the two weightiest saddles were converged again in a cell eight times as large, in r²SCAN at the lower cutoff and with no new search. The heights of 19 saddles moved by 0.27 eV (root mean square; 19% of the mean barrier), and by up to 0.8, while 5 didn't converge. None of those cells was of lowered density. A minimum that is nearer to several relaxed films than to the first takes the greatest of their gains, which may be too much. At the search's own sites every method takes r²SCAN's gain, which the lowest has in about a third of the cells. Some of a site's depth in a hybrid may be a gain of the film's that r²SCAN lacks. The remaining tests were of single hops in such films. At the full cutoff and with opposite finite differences, 12 hops' r²SCAN prefactors moved by 0.08 of a decade (root mean square; 20%), but the harmonic approximation itself wasn't tested. At the same structures, 31 r²SCAN barriers differed in VASP by 0.05 eV (root mean square; 6%). Against the RPA at the same structures, 36 barriers of defects with H were on average 12% lower in r²SCAN, and 7 to 8% in HSE06 and DD-PBE0, while HISS's scattered by 12%. For 24 of bare vacancies, the root mean square difference was 5% in HSE06 and DD-PBE0, 10% in r²SCAN and 14% in HISS.", "lab_check": "We found no measured barrier or rate that is known to be this defect's, so these values are unchecked. Models of films' anneals and transistors' drift that were built on like calculations have missed their tests against measurements.", "cell": {"name": "cell 8", "atoms": "In36 Ga18 Zn18 O99", "side_Å": 12.94, "film's_density_g/cm³": 6.1, "defects_per_cm³": "5e+20"}, "search": "758 relaxations and 630 tried hops gave 528 minima and 329 saddles that were kept. Of those, 5 sites and 6 tops were converged at 540 eV and kept, which in r²SCAN at 300 °C have 98% of the defect's time and 89% of the resistance. The main ones are given.", "lowest_sites": [{"site": "O 155 (In3Zn)", "film's_change": {"furthest_move": "Zn by 1.04 Å", "move_over_0.5_Å": "3 Zn, 1 Ga and 2 O", "bonds_broken": "1 Ga–O and 6 Zn–O", "bonds_made": "2 Ga–O and 5 Zn–O"}, "over_the_lowest_eV": {"r²SCAN": 0.0, "HSE06": 0.0, "DD-PBE0": 0.0, "HISS": 0.0, "HSE06, relaxed": 0.0}, "share_of_the_defect's_time_in_r²SCAN": {"100 °C": "12%", "400 °C": "7%"}}, {"site": "O 155 (In3Zn)", "film's_change": {"furthest_move": "Zn by 1.06 Å", "move_over_0.5_Å": "1 Zn, 1 Ga and 1 O", "bonds_broken": "1 Ga–O and 2 Zn–O", "bonds_made": "1 Ga–O and 1 Zn–O"}, "over_the_lowest_eV": {"r²SCAN": 0.04, "HSE06": 0.04, "DD-PBE0": 0.05, "HISS": 0.1, "HSE06, relaxed": 0.05}, "share_of_the_defect's_time_in_r²SCAN": {"100 °C": "74%", "400 °C": "61%"}}], "lowest_way_across_in_r²SCAN": {"steps": 11, "sites": "O 127 (In3GaZn), O 119 (In3Zn), O 148 (In3Zn), O 170 (In4), O 131 (In2Zn2), O 75 (InGaZn), O 127 (In3GaZn)"}, "limiting_steps": [{"step": "the film rearranges about the defect", "top": "a saddle", "sites": ["InGaZn", "In3GaZn"], "O_moves_Å": 1.47, "film's_change": {"furthest_move": "O by 1.47 Å", "move_over_0.5_Å": "5 O and 1 Zn", "bonds_broken": "3 In–O and 2 Zn–O", "bonds_made": "3 In–O and 2 Zn–O"}, "moving_O's_metals": "Ga at 1.79 Å (4 O), In at 2.05 Å (6 O), In at 2.52 Å (7 O)", "atoms_within_3.5_Å_of_the_moving_O_xyz": "O 0.00 0.00 0.00; Ga -0.97 -1.02 -1.10; In 1.42 1.30 0.71; In 0.84 -2.13 1.04; Zn -2.55 0.86 0.30; O -0.50 -2.68 -0.45; O 2.45 -0.53 1.24; O 0.31 0.73 2.73; O -2.74 -0.85 -0.56; O -0.59 -0.88 -2.87; O -0.95 -1.90 2.20; O 2.87 1.49 -1.09; O -2.05 2.66 0.65", "imaginary_wavenumber_cm⁻¹": 117, "over_the_lowest_site_eV": {"r²SCAN": 1.61, "HSE06": 1.61, "DD-PBE0": 1.61, "HISS": 1.66, "HSE06, relaxed": 1.61}, "prefactor_from_r²SCAN's_lowest_site_THz": {"100 °C": 21.0, "200 °C": 22.0, "300 °C": 22.0, "400 °C": 23.0}, "share_of_the_network's_resistance_in_r²SCAN": {"100 °C": "96%", "400 °C": "62%"}, "sets_the_barrier_in": ["r²SCAN", "HSE06", "DD-PBE0", "HISS", "HSE06, relaxed"]}, {"step": "O moves into the vacancy", "top": "a saddle", "sites": ["InGa2", "In3GaZn"], "O_moves_Å": 2.23, "film's_change": {"furthest_move": "O by 2.23 Å", "move_over_0.5_Å": "4 O and 1 Ga", "bonds_broken": "3 In–O", "bonds_made": "3 In–O, 1 Ga–O and 1 Zn–O"}, "moving_O's_metals": "Ga at 1.79 Å (4 O), In at 2.22 Å (6 O), In at 2.59 Å (6 O)", "atoms_within_3.5_Å_of_the_moving_O_xyz": "O 0.00 0.00 0.00; Ga -0.65 -0.53 -1.58; In 0.38 2.11 0.59; O -0.65 1.10 2.24; In -2.32 0.62 0.96; O -2.32 0.33 -1.43; In 1.10 -0.26 2.75; O 2.51 -1.13 1.25; O -2.59 -1.45 0.80; O 0.43 -0.31 -3.03; In 1.76 -2.54 0.03; O 2.10 1.49 1.75; O -0.03 -2.09 2.44; Ga -1.27 -2.68 1.24; O -1.50 -2.22 -2.05; O -1.07 3.15 -0.65; O 3.04 0.30 -1.52", "imaginary_wavenumber_cm⁻¹": 48, "over_the_lowest_site_eV": {"r²SCAN": 1.83, "HSE06": 1.83, "DD-PBE0": 1.83, "HISS": 1.91, "HSE06, relaxed": 1.82}, "prefactor_from_r²SCAN's_lowest_site_THz": {"100 °C": 100.0, "200 °C": 100.0, "300 °C": 100.0, "400 °C": 100.0}, "share_of_the_network's_resistance_in_r²SCAN": {"100 °C": "1%", "400 °C": "12%"}}, {"step": "O moves into the vacancy", "top": "a saddle", "sites": ["In3Zn", "In2Zn2"], "O_moves_Å": 2.08, "film's_change": {"furthest_move": "O by 2.08 Å", "move_over_0.5_Å": "2 O and 1 Zn", "bonds_broken": "3 In–O and 2 Zn–O", "bonds_made": "4 In–O"}, "moving_O's_metals": "Zn at 1.93 Å (5 O), Zn at 1.93 Å (5 O), In at 2.26 Å (5 O)", "atoms_within_3.5_Å_of_the_moving_O_xyz": "O 0.00 0.00 0.00; Zn 1.04 1.55 -0.48; Zn -1.22 -1.48 -0.18; In 1.92 -1.15 0.31; O 0.58 -2.70 0.15; O 2.70 0.74 0.47; O -0.83 2.43 -1.33; In -1.64 0.35 2.42; O -1.91 -1.64 1.70; In -2.59 1.45 -0.82; O -2.84 -0.65 -1.25; O 0.12 1.34 2.88; O 1.51 -1.62 2.38; O -2.86 1.55 1.20", "imaginary_wavenumber_cm⁻¹": 80, "over_the_lowest_site_eV": {"r²SCAN": 1.82, "HSE06": 1.87, "DD-PBE0": 1.88, "HISS": 1.95, "HSE06, relaxed": 1.85}, "prefactor_from_r²SCAN's_lowest_site_THz": {"100 °C": 66.0, "200 °C": 70.0, "300 °C": 72.0, "400 °C": 73.0}, "share_of_the_network's_resistance_in_r²SCAN": {"100 °C": "0%", "400 °C": "6%"}}], "long-range_barrier_eV": {"r²SCAN": 1.61, "HSE06": 1.61, "DD-PBE0": 1.61, "HISS": 1.66, "HSE06, relaxed": 1.61}, "its_range_across_methods": {"eV": 0.05, "percent_of_their_mean": 3}, "that_barrier_plus_the_lowest_site's_formation_energy_eV": {"r²SCAN": 3.14, "HSE06": 3.27, "DD-PBE0": 4.04, "HISS": 4.31, "HSE06, relaxed": 3.33}, "plainly_relaxed_vacancies_over_the_lowest_site_in_r²SCAN_eV": {"least": 0.24, "median": 1.82}, "level_(+2/0)_between_the_lowest_forms,_from_the_conduction_edge_eV": {"r²SCAN": 0.53, "HSE06": 0.34, "DD-PBE0": -0.03, "HISS": 0.02, "HSE06, relaxed": 0.3}, "diffusivity": {"100 °C": {"log10_of_D_in_cm²/s": {"r²SCAN": -23.5, "HSE06": -23.5, "DD-PBE0": -23.4, "HISS": -23.6, "HSE06, relaxed": -23.4}, "range_in_decades": 0.2, "log10_of_D_at_the_edge": {"r²SCAN": -23.5, "HSE06": -23.5, "DD-PBE0": -23.7, "HISS": -23.7, "HSE06, relaxed": -23.4}}, "200 °C": {"log10_of_D_in_cm²/s": {"r²SCAN": -19.0, "HSE06": -19.0, "DD-PBE0": -18.9, "HISS": -19.0, "HSE06, relaxed": -18.9}, "range_in_decades": 0.1, "log10_of_D_at_the_edge": {"r²SCAN": -19.0, "HSE06": -19.0, "DD-PBE0": -19.1, "HISS": -19.1, "HSE06, relaxed": -18.9}}, "300 °C": {"log10_of_D_in_cm²/s": {"HSE06": -16.0, "DD-PBE0": -16.0, "HSE06, relaxed": -16.0}, "range_in_decades": 0.1, "log10_of_D_at_the_edge": {"HSE06": -16.0, "HSE06, relaxed": -16.0}}, "400 °C": {"log10_of_D_in_cm²/s": {"r²SCAN": -14.0, "HSE06": -14.0, "DD-PBE0": -14.0, "HISS": -14.0, "HSE06, relaxed": -13.9}, "range_in_decades": 0.1, "log10_of_D_at_the_edge": "the same"}}, "Arrhenius_fit_of_D": {"activation_energy_eV": {"r²SCAN": 1.59, "HSE06": 1.58, "DD-PBE0": 1.57, "HISS": 1.59, "HSE06, relaxed": 1.58}, "log10_of_D0_in_cm²/s": {"r²SCAN": -2.1, "HSE06": -2.2, "DD-PBE0": -2.2, "HISS": -2.1, "HSE06, relaxed": -2.1}}, "notes": ["The defect was undone at 23 minima of charge +2, and the film gained under 0.05 eV at each."], "run_times": ["rough r²SCAN relaxations of a search, in our DFT code, 103 runs (171 atoms): 39 to 1,840 s each on 4 vCPUs (AMD EPYC, Intel Xeon).", "rough r²SCAN searches for saddles, from guesses or nudged elastic bands, with their descents, in our DFT code, 250 runs (170 atoms): 109 to 4,929 s each on 4 vCPUs (AMD EPYC, Intel Xeon).", "r²SCAN relaxation and single point, in our DFT code, 5 runs (170 atoms): 162 to 277 s each on 8 vCPUs (AMD EPYC, Intel Xeon).", "single points in HSE06, DD-PBE0, HISS, with the search for lower states, in our DFT code, 10 runs (170 atoms): 40 to 68 s each on one H100.", "HSE06 relaxation and single point, in our DFT code, 5 runs (170 atoms): 24 to 29 s each on one H100.", "the whole cell's rough r²SCAN force constants, by finite differences, in our DFT code, 11 runs (170 atoms): 142 to 170 s each on one H100.", "single points in HSE06, DD-PBE0, HISS, with the search for lower states, in our DFT code (170 atoms): 1,248 s on 16 vCPUs (Intel Xeon).", "r²SCAN saddle search and single point, in our DFT code, 6 runs (170 atoms): 193 to 816 s each on 8 vCPUs (AMD EPYC, Intel Xeon).", "HSE06 saddle search and single point, in our DFT code, 6 runs (170 atoms): 30 to 36 s each on one H100.", "the molecule O₂ in each method, in our DFT code (2 atoms): 291 s on 8 vCPUs (AMD EPYC)."]}